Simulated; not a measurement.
{"subject": "Segregation of N to the Σ11 (113)[1-10] symmetric tilt boundary of Cu (fcc)", "series": ["Guests at the Σ11 (113)[1-10] symmetric tilt boundary of Cu (fcc), in which the guest changes", "N at the grain boundaries of Cu (fcc), in which the boundary changes", "N at the Σ11 (113)[1-10] symmetric tilt boundary of fcc metals, in which the host changes"], "method": "Plane-wave PAW r²SCAN, at a cutoff of 510 eV, with no spin–orbit coupling, zero-point energy or entropy. The periodic cell has 176 sites and one guest for every 0.85 nm² of the boundary, 9.8 Å from its images. Its size is fixed, and its second boundary, whose atoms are held, is 12.0 Å away. The learned potential PET-MAD proposed forms at the boundary from 47 starts. r²SCAN relaxed 7 of those forms, mostly the likeliest to be lowest. The perfect crystal, in a cell of 108 sites, was searched likewise. The starts had the guest both on sites and in holes, and an atom that it replaces goes to the perfect crystal. A guest beside a vacancy wasn't tried, and a large one may lie lower there. Relaxations ran to 0.015 eV/Å, looser than the program's default, on 4 k-points with a Gaussian smearing of 0.25 eV. Each energy is a single point on 30 k-points, at a smearing of 0.15 eV, with a search for lower electronic states, extrapolated to no smearing. In those the program solves a few k-points and interpolates to the rest, which isn't its default, and the search's trials take a coarser mesh. The other cells' meshes are about as dense. The other methods are such single points on r²SCAN's lowest structures, scaled to their own volume of Cu: PBEsol (480 eV, lengths × 0.9964) and RPBE (480 eV, lengths × 1.0269). Neighbours are an element's atoms up to 1.25 times as far as its nearest. A segregation energy is a form's energy less that of the guest's lowest form in the perfect crystal, so a negative one means that the boundary binds it. Whether the guest would dissolve or precipitate isn't tested.", "known_errors": "In our tests on 14 cases in metals, twice the area moved the lowest segregation energy by 0.04 eV on average (6% of the mean size, and at most 0.20 eV), and the change in the work of separation by 0.05 eV on average (5% of the mean size, and at most 0.39 eV). Harder searches on other potentials found a form over 0.05 eV lower, in the bulk or at the boundary, in none of 40 random cases, and on the faces in 1 of 40.", "lab_check": "This sort missed its lab check, of segregation energies in metals. Differences between guests' enthalpies in one metal were off by 0.43 eV, or 139% of their measured size. The median of three of our higher-energy boundaries stood for a polycrystal. Ours is the lowest site's energy at 0 K, while a measurement is made hot, and averages over many sites.", "clean_boundary": {"method": "r²SCAN", "crystal": "fcc", "sigma": 11, "disorientation_deg": 50.48, "energy_J_m2": 0.348, "excess_volume_A": 0.14, "work_of_separation_J_m2": 3.36, "roomiest_hole_radius_A": 1.92, "roomiest_hole_radius_in_the_bulk_A": 1.79, "repeat_in_coincidence_cells": 1, "found_by": "A search of 2,376 trials on interatomic potentials, ranked by the learned PET-MAD, varied the grains' slide, the boundary's number of atoms and its repeat, at the crystal's composition. r²SCAN relaxed the lowest candidates, and this is the lowest of those that ended soundly, or the simplest that ties with it."}, "in_the_perfect_crystal": [{"form": "interstitial", "r²SCAN": {"nearest_site_of_the_clean_cell_A": 1.79, "guest_to_neighbours_A": {"Cu": [1.91, 1.91, 1.91, 1.91, 1.91, 1.91]}, "guest_Voronoi_volume_A3": 7.0, "largest_move_of_the_host_A": 0.13, "guest_Bader_charge_e": -1.26}}, {"form": "off its site, with one Cu site left empty 1.6 Å away", "r²SCAN": {"site_without_the_guest": {"neighbours": "12 Cu at a mean 2.53 Å", "Voronoi_volume_A3": 11.4}, "guest_off_that_site_A": 1.63, "guest_to_neighbours_A": {"Cu": [1.88, 1.89, 1.89, 1.89, 1.98]}, "guest_Voronoi_volume_A3": 9.6, "largest_move_of_the_host_A": 0.1, "guest_Bader_charge_e": -1.16, "above_the_lowest_eV": 0.8}}], "at_the_boundary": [{"form": "interstitial, on the plane", "such_places_per_nm2": 9.43, "r²SCAN": {"nearest_site_of_the_clean_cell_A": 1.89, "guest_to_neighbours_A": {"Cu": [1.99, 1.99, 2.0, 2.0, 2.0, 2.0]}, "guest_Voronoi_volume_A3": 7.6, "largest_move_of_the_host_A": 0.11, "guest_Bader_charge_e": -1.24, "segregation_energy_eV": -0.61}}, {"form": "interstitial, on the plane", "such_places_per_nm2": 9.43, "r²SCAN": {"nearest_site_of_the_clean_cell_A": 1.73, "guest_to_neighbours_A": {"Cu": [1.88, 1.88, 1.88, 1.88, 1.94]}, "guest_Voronoi_volume_A3": 8.0, "largest_move_of_the_host_A": 0.15, "guest_Bader_charge_e": -1.18, "segregation_energy_eV": -0.21}}, {"form": "interstitial, 1.6 Å from the plane", "such_places_per_nm2": 18.87, "r²SCAN": {"nearest_site_of_the_clean_cell_A": 1.72, "guest_to_neighbours_A": {"Cu": [1.91, 1.91, 1.91, 1.92, 1.92, 1.97]}, "guest_Voronoi_volume_A3": 7.2, "largest_move_of_the_host_A": 0.19, "guest_Bader_charge_e": -1.25, "segregation_energy_eV": -0.17}}, {"form": "interstitial, 2.8 Å from the plane", "such_places_per_nm2": 18.87, "r²SCAN": {"nearest_site_of_the_clean_cell_A": 1.75, "guest_to_neighbours_A": {"Cu": [1.9, 1.91, 1.91, 1.92, 1.92, 1.92]}, "guest_Voronoi_volume_A3": 7.0, "largest_move_of_the_host_A": 0.15, "guest_Bader_charge_e": -1.26, "segregation_energy_eV": -0.04}}, {"form": "interstitial, 3.8 Å from the plane", "such_places_per_nm2": 18.87, "r²SCAN": {"nearest_site_of_the_clean_cell_A": 1.77, "guest_to_neighbours_A": {"Cu": [1.91, 1.91, 1.91, 1.91, 1.93, 1.93]}, "guest_Voronoi_volume_A3": 7.0, "largest_move_of_the_host_A": 0.14, "guest_Bader_charge_e": -1.26, "segregation_energy_eV": 0.01}}, {"form": "interstitial, 0.5 Å from the plane", "such_places_per_nm2": 18.87, "r²SCAN": {"nearest_site_of_the_clean_cell_A": 1.47, "guest_to_neighbours_A": {"Cu": [1.83, 1.84, 1.85, 1.97, 1.98]}, "guest_Voronoi_volume_A3": 8.2, "largest_move_of_the_host_A": 0.37, "guest_Bader_charge_e": -1.16, "segregation_energy_eV": 0.37}}], "lowest_form": {"segregation_energy_eV": {"r²SCAN": -0.61, "PBEsol": -0.63, "RPBE": -0.44}, "agreement": "The methods agree on the sign. In r²SCAN, PBEsol and RPBE the boundary binds the guest. They span 0.19 eV, or 30% of the largest."}, "cohesion": {"method": "The cell is parted at the weakest cut that was found for the clean boundary (others may be as weak) by 13 Å of vacuum, with a dipole correction, and relaxed. The change in the work of separation is the guest's energy on the faces less that in its lowest form at the boundary (Rice and Wang's measure), so a positive one strengthens it and a negative one embrittles it. This is ideal brittle parting, with no plasticity, and it matters only as far as the guest gathers there. r²SCAN relaxed 3 of the potential's forms on the faces.", "lab_check": "This sort passed its lab check, of the sign of a guest's effect on cohesion in metals. Most of those measurements are loose, and the size of the change is unchecked.", "with_the_guest_in_its_lowest_form_on_or_just_under_either_face": {"form": "added, in the outermost plane of a face", "r²SCAN": {"guest_to_neighbours_A": {"Cu": [1.87, 1.87, 1.92, 1.92, 2.24]}, "largest_move_of_the_host_A": 0.15, "guest_Bader_charge_e": -1.16, "change_in_work_function_eV": 0.05, "segregation_energy_eV": -1.18}, "change_in_work_of_separation_eV_per_guest": {"r²SCAN": -0.58, "PBEsol": -0.59, "RPBE": -0.59}, "at_this_coverage": {"r²SCAN": {"J_m2": -0.11, "percent_of_the_clean_work": -3.3}}, "agreement": "The methods agree on the sign. In r²SCAN, PBEsol and RPBE it lowers the work of separation of the boundary. They span 0.01 eV, or 2% of the largest."}, "with_the_guest_left_where_that_cut_finds_it": "the same form"}, "structure": {"about": "The lowest form at the boundary, relaxed in r²SCAN, in Å, from the guest outwards. The boundary is normal to z.", "cell": [[5.057, -8.386, 0.0], [5.057, 8.386, 0.0], [0.0, 0.0, 24.006]], "atoms": "N 0.00 0.00 0.00; Cu -1.30 1.50 0.01; Cu 1.31 1.50 0.00; Cu -1.30 -0.88 -1.23; Cu 1.30 -0.89 -1.23; Cu -1.30 -0.89 1.24; Cu 1.30 -0.89 1.24; Cu 0.00 1.08 -2.25; Cu 0.00 1.08 2.26; Cu 0.00 -2.88 0.00; Cu -2.55 1.07 -2.22; Cu 2.54 1.07 -2.23; Cu 2.55 1.07 2.23; Cu -2.54 1.07 2.23; Cu 0.00 -1.24 -3.34; Cu 0.00 -1.24 3.35; Cu 0.00 3.37 -1.20; Cu 0.00 3.37 1.20; Cu -2.54 -2.79 0.00; Cu 2.54 -2.79 0.00; Cu -1.27 -3.14 -2.22; Cu 1.27 -3.15 -2.22; Cu -1.26 -3.15 2.22; Cu -3.80 1.42 0.00; Cu 1.27 -3.15 2.22; Cu 3.81 1.41 0.00; Cu -3.80 -0.86 1.20; Cu 3.80 -0.86 -1.20; Cu -3.80 -0.86 -1.20; Cu 3.80 -0.86 1.20; Cu -2.53 3.34 1.20; Cu 2.54 3.34 -1.20; Cu -2.54 3.34 -1.20; Cu 2.54 3.33 1.20; Cu 2.53 -1.23 -3.34; Cu -2.54 -1.23 -3.33; Cu -2.53 -1.23 3.34; Cu 2.53 -1.23 3.34; Cu 1.27 0.68 -4.38; Cu -1.27 0.68 -4.38; Cu 1.27 0.68 4.39; Cu -1.27 0.68 4.39; Cu 1.27 2.97 -3.33; Cu -1.27 2.97 -3.33; Cu -1.27 2.97 3.33; Cu 1.27 2.97 3.33; Cu 0.00 -5.06 -1.20; Cu 0.01 -5.06 1.21; Cu 0.00 5.62 0.00; Cu 0.00 -3.51 -4.39; Cu 0.00 -3.51 4.40; Cu 3.79 0.68 -4.39; Cu -3.80 0.68 -4.39; Cu 3.79 0.68 4.39; Cu -1.27 5.26 -2.21; Cu -1.26 5.26 2.21; Cu -3.80 0.68 4.39; Cu 1.27 5.26 -2.21; Cu 1.27 5.26 2.21; Cu -1.27 -1.61 -5.48; Cu 1.26 -1.61 -5.48; Cu 1.26 -1.61 5.49; Cu -1.27 -1.61 5.49; Cu 0.00 2.58 -5.48; Cu 0.00 2.58 5.48; Cu 2.53 -3.51 -4.39; Cu -2.53 -3.51 -4.38; Cu 2.53 -3.51 4.39; Cu -2.53 -3.52 4.39; Cu -1.26 -5.42 -3.34; Cu 1.26 -5.42 -3.34; Cu 1.26 -5.42 3.35; Cu -1.26 -5.42 3.35; Cu -0.01 0.30 -6.54; Cu -0.01 0.29 6.54; Cu 0.00 4.88 -4.38; Cu 0.00 4.88 4.38; Cu 2.52 2.58 -5.48; Cu -2.53 2.58 -5.48; Cu 2.53 2.58 5.49; Cu -2.53 2.58 5.49; Cu 3.79 -1.61 -5.48; Cu 3.79 -1.61 5.48; Cu -3.80 -1.61 -5.48; Cu -3.79 -1.61 5.49; Cu 2.52 0.29 -6.54; Cu 2.52 0.29 6.54; Cu -2.53 0.30 -6.54; Cu -2.53 0.30 6.54; Cu 0.00 -7.33 -2.21; Cu 0.00 -7.33 2.22; Cu 1.26 -3.90 -6.54; Cu -1.27 -3.90 -6.54; Cu 1.26 -3.90 6.54; Cu -1.27 -3.90 6.54; Cu -0.01 -2.00 -7.64; Cu -0.01 -2.00 7.64; Cu 0.00 7.16 -3.34; Cu 0.00 7.16 3.34; Cu 0.00 -5.80 -5.49; Cu 0.00 -5.81 5.49; Cu 1.26 4.49 -6.53; Cu 1.26 4.49 6.54; Cu -1.27 4.49 -6.53; Cu -1.27 4.49 6.54; Cu 1.25 2.19 -7.63; Cu 1.26 2.19 7.64; Cu -1.27 2.19 -7.63; Cu -1.27 2.19 7.64; Cu 2.52 -2.00 -7.64; Cu 2.52 -2.00 7.64; Cu -2.54 -2.00 -7.63; Cu -2.54 -2.00 7.64; Cu 1.25 -0.09 -8.68; Cu 1.25 -0.09 8.68; Cu -1.27 -0.09 -8.68; Cu -1.27 -0.09 8.68; Cu 3.78 -0.09 -8.68; Cu 3.78 -0.09 8.68; Cu -3.80 -0.09 -8.68; Cu -3.80 -0.09 8.68; Cu -0.01 4.11 -8.68; Cu -0.01 4.10 8.68; Cu -0.01 -4.28 -8.68; Cu -0.01 -4.28 8.68; Cu 1.26 -6.19 -7.64; Cu -1.27 -6.19 -7.64; Cu 1.26 -6.19 7.64; Cu -1.27 -6.19 7.64; Cu 2.51 4.10 -8.68; Cu 2.52 4.10 8.68; Cu -2.54 4.10 -8.68; Cu -2.54 4.10 8.68; Cu -0.01 6.39 -7.63; Cu -0.01 6.38 7.64; Cu -0.01 1.81 -9.80; Cu -0.01 1.81 9.80; Cu 1.25 -2.38 -9.80; Cu -1.28 -2.38 -9.80; Cu 1.25 -2.38 9.80; Cu -1.28 -2.38 9.80; Cu 2.52 1.81 -9.80; Cu 2.52 1.81 9.80; Cu -2.54 1.81 -9.80; Cu -2.54 1.81 9.80; Cu -0.01 -8.09 -6.54; Cu -0.01 -8.09 6.54; Cu -0.01 -0.46 -10.81; Cu -0.01 -0.46 10.81; Cu 2.52 -0.46 -10.81; Cu 2.52 -0.46 10.81; Cu -2.54 -0.46 -10.81; Cu -2.54 -0.46 10.81; Cu 1.25 3.73 -10.81; Cu -1.28 3.73 -10.81; Cu 1.25 3.73 10.81; Cu -1.28 3.73 10.81; Cu 1.25 6.01 -9.80; Cu 1.25 6.00 9.81; Cu -1.28 6.01 -9.80; Cu -1.28 6.00 9.81; Cu -0.01 -6.57 -9.80; Cu -0.01 -6.58 9.81; Cu 1.25 -4.66 -10.81; Cu -1.28 -4.66 -10.81; Cu 1.25 -4.66 10.81; Cu -1.28 -4.66 10.81; Cu 1.25 1.45 -12.00; Cu -1.28 1.45 -12.00; Cu -0.01 -2.74 -12.00; Cu 2.52 -2.74 -12.00; Cu -2.54 -2.74 -12.00; Cu 3.78 1.45 -12.00; Cu -3.81 1.45 -12.00; Cu -0.01 5.65 -12.00; Cu -0.01 7.92 -10.81; Cu -0.01 7.92 10.81"}, "run_times": ["relaxations with the learned potential PET-MAD, which propose the guest's sites, 3 runs (108 to 176 atoms): 190 to 276 s each on 16 vCPUs (AMD EPYC, Intel Xeon).", "r²SCAN relaxation, 3 runs (108 to 109 atoms): 95 to 154 s each on 8 vCPUs (AMD EPYC).", "r²SCAN single point, with a search for lower electronic states, in the DFT code, 5 runs (108 to 177 atoms): 36 to 93 s each on one H200.", "r²SCAN single point, with a search for lower electronic states, in the DFT code, 2 runs (108 to 109 atoms): 411 to 414 s each on 16 vCPUs (AMD EPYC).", "PBEsol stresses of the perfect crystal, for its lattice, in the DFT code (1 atoms): 4 s on 16 vCPUs (AMD EPYC).", "PBEsol single point, with a search for lower electronic states, in the DFT code, 5 runs (108 to 177 atoms): 22 to 39 s each on one H200.", "RPBE stresses of the perfect crystal, for its lattice, in the DFT code (1 atoms): 5 s on 16 vCPUs (AMD EPYC).", "RPBE single point, with a search for lower electronic states, in the DFT code, 3 runs (109 to 177 atoms): 30 to 84 s each on one H200.", "RPBE single point, with a search for lower electronic states, in the DFT code, 3 runs (108 to 177 atoms): 30 to 40 s each on one H100.", "r²SCAN relaxation, 4 runs (176 to 177 atoms): 11 to 22 s each on one H100.", "r²SCAN relaxation, 10 runs (176 to 177 atoms): 12 to 28 s each on one H200.", "r²SCAN single point, with a search for lower electronic states, in the DFT code, 6 runs (176 to 177 atoms): 64 to 91 s each on one H100.", "PBEsol single point, with a search for lower electronic states, in the DFT code (177 atoms): 44 s on one H100."]}